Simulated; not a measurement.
{"formula": "Ra3TiS5", "space_group": "I4/mcm", "property": "phonon spectrum", "method": {"name": "harmonic phonons by finite displacements in r²SCAN+rVV10", "program": "The DFT code for the forces and phonopy 4.13 for the interpolation, with our own scripts for the force constants and sums", "known_error": "In our tests of r²SCAN on insulators without moments, the highest optical frequency at Γ, without any longitudinal shift, was typically 1.3% from the measured one (91 crystals) and the entropy at 298 K 1.2% (62), with nine in ten within about 6 and 4%, but one soft polar mode was 30% too low."}, "notes": ["The force constants are from frozen waves at 4 distinct wavevectors, on a superlattice that is at least 17 Å across.", "The LO–TO splitting is from Born charges and ε∞ found by perturbation theory with r²SCAN.", "The optical frequencies at Γ are without the shift of the longitudinal modes.", "The sums over the modes are given whether or not the crystal survives to each temperature, and leave out anharmonicity and thermal expansion.", "An instability between the calculated wavevectors could be missed, as could a weak one to a uniform strain.", "The Debye temperature is that of a Debye spectrum with the same mean frequency, and can lie far from the usual one, which rests on the sound waves.", "The dispersion's lines are in the reciprocal axes of the conventional cell, and run from Γ up to the wave that doubles the primitive cell. A point with * is interpolated, which is least sure for the lowest branches, and can make a real mode imaginary. At ζ = 0 the longitudinal modes have their shift for that direction.", "Wavevectors q are in the reciprocal axes of the conventional cell.", "The vibrations are calculated without spin–orbit coupling, which can shift them with such heavy atoms.", "The remaining notes are on the crystal's structure and ground state.", "Nearly all the compounds of Ra from which the hull is built are copies of like elements' compounds, so a missing competing phase is likelier than usual.", "The gap in r²SCAN+rVV10 is typically 20 to 30% too narrow, by our tests."], "structure": {"cell": {"a": 8.66, "c": 14.039}, "sites": [["Ra", "4a", 0, 0, 0.25], ["Ra", "8h", 0.1625, 0.6625, 0], ["Ti", "4b", 0, 0.5, 0.25], ["S", "4c", 0, 0, 0], ["S", "16l", 0.1463, 0.6463, 0.3458]], "relaxed_in": "r²SCAN+rVV10", "starting_structure": "a guess, made by putting other elements into another crystal's structure, with its cell estimated from like compounds, by learned potentials and a fit to DFT's volumes"}, "values": {"has_imaginary_modes": false, "highest_frequency_cm-1": 490, "optical_frequencies_at_gamma_cm-1": [43, 44, 44, 52, 54, 54, 54, 54, 58, 65, 65, 66, 78, 80, 89, 98, 98, 98, 100, 107, 107, 107, 107, 108, 113, 124, 132, 132, 147, 150, 161, 177, 177, 182, 184, 184, 187, 187, 197, 202, 215, 215, 218, 408, 409, 456, 456, 458, 458, 459, 465], "highest_longitudinal_frequency_at_gamma_cm-1": 490, "frequencies_at_zone_boundary_cm-1": {"q = (1/2, 0, 1/2)": [35, 35, 42, 42, 49, 49, 55, 55, 56, 56, 61, 61, 67, 67, 71, 71, 85, 85, 93, 93, 104, 104, 106, 106, 108, 108, 115, 115, 129, 129, 141, 141, 161, 161, 178, 178, 184, 184, 187, 187, 200, 200, 204, 204, 210, 210, 410, 410, 453, 453, 464, 464, 472, 472], "q = (1/2, 1/2, 0)": [37, 40, 42, 43, 48, 48, 50, 54, 56, 57, 58, 61, 63, 73, 77, 80, 82, 85, 87, 91, 93, 97, 100, 103, 113, 118, 123, 128, 133, 134, 136, 143, 151, 152, 175, 176, 184, 186, 188, 190, 191, 195, 201, 206, 207, 227, 409, 410, 447, 459, 459, 462, 472, 473], "q = (0, 0, 1)": [43, 44, 44, 46, 46, 50, 50, 51, 57, 59, 67, 67, 67, 71, 73, 73, 80, 85, 92, 92, 98, 98, 98, 102, 104, 104, 134, 134, 136, 137, 138, 149, 151, 166, 169, 174, 174, 187, 187, 193, 193, 198, 203, 206, 206, 208, 410, 412, 448, 448, 462, 466, 466, 490]}, "dispersion_cm-1": {"(ζ, 0, 0)": {"ζ = 0": [0, 0, 0, 42, 44, 44, 52, 54, 54, 54, 56, 58, 65, 65, 66, 78, 80, 89, 98, 98, 99, 100, 107, 107, 107, 108, 113, 124, 132, 132, 134, 147, 150, 161, 177, 178, 182, 184, 187, 187, 197, 202, 209, 215, 216, 218, 408, 409, 456, 458, 458, 459, 465, 478], "ζ = 1/2*": [36, 38, 42, 42, 47, 50, 54, 56, 58, 59, 62, 64, 65, 67, 69, 69, 81, 84, 85, 98, 101, 102, 105, 107, 110, 110, 113, 121, 123, 134, 139, 143, 156, 166, 177, 178, 182, 187, 187, 192, 193, 200, 206, 206, 210, 210, 409, 410, 451, 455, 462, 463, 472, 473], "ζ = 1": [43, 44, 44, 46, 46, 50, 50, 51, 57, 59, 67, 67, 67, 71, 73, 73, 80, 85, 92, 92, 98, 98, 98, 102, 104, 104, 134, 134, 136, 137, 138, 149, 151, 166, 169, 174, 174, 187, 187, 193, 193, 198, 203, 206, 206, 208, 410, 412, 448, 448, 462, 466, 466, 490]}, "(ζ, ζ, 0)": {"ζ = 0": [0, 0, 0, 42, 44, 44, 52, 54, 54, 54, 56, 58, 65, 65, 66, 78, 80, 89, 98, 98, 99, 100, 107, 107, 107, 108, 113, 124, 132, 132, 134, 147, 150, 161, 177, 178, 182, 184, 187, 187, 197, 202, 209, 215, 216, 218, 408, 409, 456, 458, 458, 459, 465, 478], "ζ = 1/4*": [24, 30, 42, 43, 43, 46, 50, 54, 54, 57, 60, 62, 65, 66, 68, 75, 82, 83, 96, 96, 99, 99, 101, 106, 111, 112, 115, 128, 130, 130, 133, 145, 147, 170, 173, 180, 182, 185, 187, 188, 189, 204, 205, 207, 212, 224, 409, 409, 452, 457, 458, 461, 467, 477], "ζ = 1/2": [37, 40, 42, 43, 48, 48, 50, 54, 56, 57, 58, 61, 63, 73, 77, 80, 82, 85, 87, 91, 93, 97, 100, 103, 113, 118, 123, 128, 133, 134, 136, 143, 151, 152, 175, 176, 184, 186, 188, 190, 191, 195, 201, 206, 207, 227, 409, 410, 447, 459, 459, 462, 472, 473]}, "(0, 0, ζ)": {"ζ = 0": [0, 0, 0, 42, 44, 44, 54, 54, 54, 54, 57, 58, 65, 65, 66, 78, 80, 89, 98, 98, 99, 100, 107, 107, 107, 107, 113, 118, 132, 132, 147, 150, 161, 173, 177, 177, 182, 184, 184, 187, 187, 197, 202, 215, 215, 218, 408, 409, 456, 456, 458, 458, 465, 490], "ζ = 1/2*": [27, 27, 38, 44, 48, 48, 53, 53, 57, 58, 58, 61, 66, 68, 68, 78, 80, 88, 88, 94, 94, 100, 104, 104, 106, 106, 126, 128, 133, 133, 142, 150, 163, 165, 175, 176, 176, 183, 183, 192, 192, 200, 201, 211, 211, 213, 409, 411, 450, 450, 463, 464, 464, 490], "ζ = 1": [43, 44, 44, 46, 46, 50, 50, 51, 57, 59, 67, 67, 67, 71, 73, 73, 80, 85, 92, 92, 98, 98, 98, 102, 104, 104, 134, 134, 136, 137, 138, 149, 151, 166, 169, 174, 174, 187, 187, 193, 193, 198, 203, 206, 206, 208, 410, 412, 448, 448, 462, 466, 466, 490]}}, "density_of_states": {"bin_width_cm-1": 25, "percent_of_modes": [0, 10, 17, 11, 11, 9, 4, 13, 8, 0, 0, 0, 0, 0, 0, 0, 4, 1, 9, 1]}, "mean_frequency_cm-1": 164, "mean_frequency_by_element_cm-1": {"Ra": 64, "Ti": 304, "S": 197}, "debye_temperature_of_the_mean_frequency_K": 315, "widest_gap_cm-1": 181, "branch_groups": [{"branches": 46, "range_cm-1": [0, 227], "kinetic_energy_percent": {"S": 54, "Ra": 39}}, {"branches": 2, "range_cm-1": [408, 412], "kinetic_energy_percent": {"S": 100}}, {"branches": 6, "range_cm-1": [447, 490], "kinetic_energy_percent": {"S": 51, "Ti": 49}}], "zero_point_energy_meV_per_atom": 30.6, "vibrational_free_energy_meV_per_atom": {"50 K": 29, "100 K": 23, "200 K": -1, "298 K": -36, "600 K": -186, "1000 K": -443}, "vibrational_entropy_J_per_K_mol_atoms": {"50 K": 6.7, "100 K": 16.2, "200 K": 29.6, "298 K": 38.6, "600 K": 55.3, "1000 K": 67.9}, "isochoric_heat_capacity_J_per_K_mol_atoms": {"50 K": 10.3, "100 K": 16.9, "200 K": 21.5, "298 K": 23.1, "600 K": 24.4, "1000 K": 24.8}, "isochoric_specific_heat_at_298_K_J_per_g_K": 0.235, "mean_on_site_force_constant_N_per_m": {"Ra": 64, "Ti": 333, "S": 99}, "rms_displacement_along_one_axis_at_298_K_Å": {"Ra": 0.108, "Ti": 0.089, "S": 0.122}, "rms_displacement_along_one_axis_at_0_K_Å": {"Ra": 0.036, "Ti": 0.042, "S": 0.06}, "rms_displacement_by_axis_at_298_K_Å": {"Ra": {"c": 0.112, "perpendicular to c": 0.106}, "Ti": {"c": 0.079, "perpendicular to c": 0.093}, "S": {"c": 0.122, "perpendicular to c": 0.122}}}, "ground_state": {"method": "r²SCAN+rVV10", "program": "dft", "energy_above_hull_meV_per_atom": 0, "magnetic_order": "none"}, "notes_on_the_results": {"notes": ["The zone's boundary is listed only where a wave doubles the cell. The softest mode there has 87% of its kinetic energy on Ra and 10% on S. Ra moves furthest."]}, "run_times": {"this_property": ["r²SCAN+rVV10 single point (18 atoms, 4×4×4 k-mesh): 3.1 min on 4 vCPUs (Intel Xeon).", "r²SCAN+rVV10 single point, 41 runs: from 3.5 min (18 atoms, 4×4×4 k-mesh) to 12 min (36 atoms, 32 k-points) on 16 vCPUs, summing to 5.2 h.", "r²SCAN DFPT permittivity and Born charges with their ground state (18 atoms, 32 k-points, 64-point k-mesh for the field's response in a reduced basis): 4.5 min on 16 vCPUs (Intel Xeon).", "phonopy, phonon spectrum and thermal properties from given force constants (18 atoms): 3 s on 4 vCPUs (AMD EPYC).", "phonopy, phonon density of states from given force constants (18 atoms): 3 s on 4 vCPUs (AMD EPYC).", "phonopy, phonon dispersion from given force constants (18 atoms): 2 s on 4 vCPUs (AMD EPYC).", "Together these used 85 vCPU-hours."]}}